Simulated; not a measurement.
{"formula": "Y4Rh3Ga16", "space_group": "P4/mmm", "property": "Bader charges", "method": {"name": "r²SCAN, with Bader's analysis of the density", "program": "our DFT code", "known_error": "In our tests on over 100 crystals, our DFT code's and VASP's mean charges of an element differed by 0.01 e in the median, and by about 0.3 e at most, in perchlorates, where our DFT code's match a calculation with all the electrons."}, "notes": ["Sites are numbered by element in the order of the structure's list, and are given only where an element's atoms differ by 0.05 e or more.", "A Bader charge is not an oxidation state: in a salt it's usually smaller, and in an alloy it also counts how the atoms share the space.", "Our own script averages the atoms' charges, and gives any maximum of the density on a bond between two like atoms of a non-metal or metalloid to those atoms.", "Electrons between the atoms, as in an electride, count as an atom's unless the density has a maximum there."], "values": {"mean_charges_e": {"Y": 1.56, "Rh": -1.05, "Ga": -0.19}, "charges_of_unlike_sites_e": {"Rh1": -0.96, "Rh2": -1.09, "Ga1": -0.39, "Ga2": -0.55, "Ga3": -0.36, "Ga4": 0.03}, "mean_basin_volumes_Å3": {"Y": 15.3, "Rh": 20.0, "Ga": 18.2}}, "structure": {"cell": {"a": 6.089, "c": 11.126}, "sites": [["Y", "4i", 0, 0.5, 0.1934], ["Rh", "1a", 0, 0, 0], ["Rh", "2e", 0, 0.5, 0.5], ["Ga", "2g", 0, 0, 0.2244], ["Ga", "2h", 0.5, 0.5, 0.1945], ["Ga", "4j", 0.2879, 0.2879, 0], ["Ga", "8r", 0.2483, 0.2483, 0.3808]], "relaxed_in": "r²SCAN", "starting_structure": "a guess, made by putting other elements into another crystal's structure, and relaxing or resizing it with learned potentials"}, "ground_state": {"method": "r²SCAN", "program": "our DFT code", "energy_above_hull_meV_per_atom": 0, "magnetic_order": "none"}, "run_times": {"this_property": ["Our DFT code, r²SCAN single point with Bader charges (23 atoms, 216 k-points): 34 s on 16 vCPUs (Intel Xeon)."]}}